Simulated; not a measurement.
{"formula": "Gd3AcV4O16", "space_group": "C222", "property": "orbital make-up of the electronic states", "method": {"name": "r²SCAN, with Löwdin's projections of the states", "program": "our DFT code", "known_error": "In our tests on 61 crystals, our DFT code and VASP agreed within 0.05 eV on a centre and 1 point on a share nine times in ten, but another choice of orbitals often changes a share by 10 to 60% of itself, and typically moves a centre by 0.1 eV, or by 0.3 for an early metal's d and 0.7 for a metal's p."}, "notes": ["Our DFT code projects the states on free atoms' orbitals, made orthogonal by Löwdin's method, and our own script averages over energy, so counts and shares are approximate.", "A shell's centre is the mean energy of the middle 80% of its filled states, over all its element's atoms, and its marks are the means around their 10% and 90% points. Its count includes its share of the bonds, so a formally empty shell has one too.", "What a shell has below the lowest energy that is counted, as in the 2s bands of N, O and F, is left out, so its count can be short.", "r²SCAN puts Gd's filled 4f states about 3 eV too high, and its empty ones too low.", "Energies are from the valence-band top, and states are counted down to −12 eV. A shell may have gaps between its marks, so its centre is a mean and needn't be a level. Weight in a distant band can pull a mark far out, and the centre too.", "The shares of the highest filled and the lowest empty state are means over any states that are degenerate with them. Those within 0.3 eV can differ, since a flatter band nearby can outweigh that state.", "The rest of the states lies in shells that aren't named, such as most elements' outer s, or in no orbital, as between the atoms. Most metals' empty p shells aren't projected on, so their neighbours' counts and shares take in part of that weight.", "The d shells of Gd and Ac are wide enough to take in part of the neighbours' states, so their weight in the filled states can be too high.", "The f shell of Ac is empty in the free atom, so its count is mixed in from other states, and its weight in the filled states depends much on the projection.", "These states are calculated without spin–orbit coupling, which would split Gd 4f.", "The remaining notes are on the crystal's structure and ground state.", "In a wide-gap oxide of Ti, V, Nb, Ta, Mo or W, the gap in r²SCAN is typically 0 to 15% below the measured edge of absorption, by our tests.", "r²SCAN can choose the wrong magnetic order, or give one to a crystal that really has none."], "caution": "The crystal's structure or ground state is in some doubt; see the notes after the results.", "structure": {"cell": {"a": 6.442, "b": 10.295, "c": 10.408}, "sites": [["Gd", "2a", 0, 0, 0], ["Gd", "4k", 0.25, 0.25, 0.2432], ["Ac", "2c", 0.5, 0, 0.5], ["V", "2b", 0, 0.5, 0], ["V", "2d", 0, 0, 0.5], ["V", "4k", 0.25, 0.25, 0.7624], ["O", "8l", 0.0766, 0.3366, 0.6732], ["O", "8l", 0.0786, 0.1581, 0.8493], ["O", "8l", 0.1609, 0.0935, 0.4075], ["O", "8l", 0.1696, 0.4095, 0.0898]], "relaxed_in": "r²SCAN", "starting_structure": "a guess, made by putting other elements into another crystal's structure, and relaxing or resizing it with learned potentials"}, "values": {"filled_shells": {"Gd 5d": {"electrons_per_atom": 1.1, "centre_eV": -2.44, "lower_mark_eV": -3.6, "upper_mark_eV": -0.9}, "Gd 4f": {"electrons_per_atom": 7.1, "centre_eV": -2.06, "lower_mark_eV": -2.6, "upper_mark_eV": -1.4}, "Ac 6d": {"electrons_per_atom": 1.0, "centre_eV": -2.41, "lower_mark_eV": -3.6, "upper_mark_eV": -0.9}, "Ac 5f": {"electrons_per_atom": 0.4, "centre_eV": -1.72, "lower_mark_eV": -3.2, "upper_mark_eV": -0.4}, "V 3d": {"electrons_per_atom": 2.9, "centre_eV": -2.88, "lower_mark_eV": -3.6, "upper_mark_eV": -1.8}, "O 2p": {"electrons_per_atom": 4.8, "centre_eV": -1.83, "lower_mark_eV": -3.4, "upper_mark_eV": -0.4}}, "shares_within_0.3_eV_of_the_valence_band_top_percent": {"O 2p": 95, "Gd 4f": 2, "Gd 5d": 1, "the rest": 2}, "shares_within_0.3_eV_of_the_conduction_band_bottom_percent": {"V 3d": 68, "Gd 5d": 15, "O 2p": 12, "Ac 6d": 3, "Gd 4f": 1, "the rest": 1}, "shares_of_the_highest_filled_state_percent": {"O 2p": 99, "the rest": 1}, "shares_of_the_lowest_empty_state_percent": {"V 3d": 69, "Gd 5d": 18, "O 2p": 8, "Ac 6d": 5}, "other_spins_edge_below_the_valence_band_top_eV": 0.01, "other_spins_edge_above_the_conduction_band_bottom_eV": 0.04, "top_and_bottom_have_opposite_spins": false}, "ground_state": {"method": "r²SCAN", "program": "our DFT code", "energy_above_hull_meV_per_atom": 15, "magnetic_order": "ferrimagnetic", "kind_of_order_is_decided_in_this_method": false}, "notes_on_the_results": {"notes": ["The remaining notes are on the crystal's structure and ground state.", "The magnetic order is undecided, since the lowest states are too close to rank with confidence."]}, "run_times": {"this_property": ["Our DFT code, r²SCAN single point with density of states (24 atoms, 75 k-points, 600-point k-mesh for the density of states, spin-polarised): 6.0 min on 16 vCPUs (Intel Xeon)."]}}